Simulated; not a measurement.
{"series": "Adsorption of OHx on GaN(0001), with OH on three in four of the top Ga atoms and H₂O on the rest", "what_changes": "the number of H", "about": "These values are gathered from the members' own records, and the series may have further members that aren't given here. A pair of members is compared in the methods that have both. The methods disagree on it if two put it in opposite orders, each by more than any stated margin, and it's otherwise too close to tell if one is within that margin. Signs are counted likewise. A percentage is null where the mean size is within the margin. Agreement between methods doesn't show that they're right.", "quantities": [{"quantity": "adsorption energy, in eV", "methods_and_checks": ["Plane-wave PAW DFT, with one adsorbate in a periodic slab's cell. A learned potential proposed the poses, r²SCAN+rVV10 relaxed the best, and the other functionals took its lowest structure, which they relaxed again on metals and left as it was elsewhere, so another form may be lower in them. Each value is for the lowest structure found in which the adsorbate stays whole, counted from the clean slab and the free adsorbate, and is negative for binding. A member that reacted in every start, or in effect in its lowest structure, is missing. Reactions weren't searched for and no barrier was calculated, so a member with no remark on a lower product may be only metastable too. Members can also differ in their cell, as each one's coverage shows, and unlike surfaces in their slab's thickness and in how fully they're ended."], "members": [{"member": "O", "note": "1.0 per nm²; O bonded to the surface's Ga at 1.81 Å, with 1 Ga–N and 1 O–H bonds of the slab opened, reaching below the outermost atoms; counted from a metastable form of the clean slab; its class is unchecked against measurements", "r²SCAN+rVV10": -2.02, "rev-vdW-DF2": -2.17, "RPBE-D3": -1.64, "HSE06-D3": -1.78, "ωB97M-V": -1.83}, {"member": "OH", "note": "1.0 per nm²; O bonded to the surface's Ga at 2.02 Å, with 2 O–H bonds of the slab opened, reaching below the outermost atoms; counted from a metastable form of the clean slab; this state may have a partly filled band, so its energy may depend more than usual on the coverage; the search also met a lower product of a reaction, at -0.79 eV in r²SCAN+rVV10; its class is unchecked against measurements; its own record has a doubt", "r²SCAN+rVV10": -0.68, "rev-vdW-DF2": -0.94, "RPBE-D3": -0.51, "HSE06-D3": 0.1}, {"member": "H2O", "note": "1.0 per nm²; hydrogen-bonded, with 1 O–H bond of the slab opened; counted from a metastable form of the clean slab; its class is unchecked against measurements", "r²SCAN+rVV10": -0.82, "rev-vdW-DF2": -0.75, "RPBE-D3": -0.65, "HSE06-D3": -0.77, "ωB97M-V": -0.63}], "agreement": {"margin": 0.05, "all methods": {"on_each_member's_sign": {"agree": 2, "disagree": 1}, "on_each_pair's_order": {"agree": 2, "disagree": 1}}, "rev-vdW-DF2 against r²SCAN+rVV10": {"on_each_member's_sign": {"agree": 3, "disagree": 0}, "on_each_pair's_order": {"agree": 2, "disagree": 1}, "mean_difference": -0.113, "mean_absolute_difference_as_percent_of_the_mean_size": 13.6, "mean_absolute_difference_in_changes_between_members_as_percent_of_their_mean_size": 24.6}, "RPBE-D3 against r²SCAN+rVV10": {"on_each_member's_sign": {"agree": 3, "disagree": 0}, "on_each_pair's_order": {"agree": 3, "disagree": 0}, "mean_difference": 0.24, "mean_absolute_difference_as_percent_of_the_mean_size": 20.5, "mean_absolute_difference_in_changes_between_members_as_percent_of_their_mean_size": 15.7}, "HSE06-D3 against r²SCAN+rVV10": {"on_each_member's_sign": {"agree": 2, "disagree": 1}, "on_each_pair's_order": {"agree": 3, "disagree": 0}, "mean_difference": 0.357, "mean_absolute_difference_as_percent_of_the_mean_size": 30.4, "mean_absolute_difference_in_changes_between_members_as_percent_of_their_mean_size": 54.5}, "ωB97M-V against r²SCAN+rVV10": {"on_each_member's_sign": {"agree": 2, "disagree": 0}, "on_each_pair's_order": {"agree": 1, "disagree": 0}, "mean_difference": 0.19, "mean_absolute_difference_as_percent_of_the_mean_size": 13.4, "mean_absolute_difference_in_changes_between_members_as_percent_of_their_mean_size": 0.0}}}]}